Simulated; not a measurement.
{"film": "amorphous InGaZnO₄ (cooled at 3 K/ps)", "defect": "one H in an oxygen vacancy", "series": "Single H atoms in oxygen vacancies in amorphous InGaZnO₄ (cooled at 3 K/ps), from site to site", "method": "Plane-wave PAW DFT in our DFT code, at the one k-point (¼, ¼, ¼) and at the film's own fixed lattice. r²SCAN found the structures, with the middle of a smooth cutoff at 330 eV in the searches and then at 540 eV. HSE06, DD-PBE0 and HISS are single points at those structures, at 510 eV. DD-PBE0 has 1/ε∞ = 0.275 of exact exchange, by the film's calculated ε∞, and HISS is a double range-separated hybrid. An even number of electrons was relaxed without spin, and then tested for a lower magnetic state in r²SCAN, but in the hybrids only at saddles with a narrow gap. \"HSE06, relaxed\" is no single point, but has each structure converged again in HSE06. At each charge DFT relaxed starting structures about the site, and for a full shell that stayed there a learned potential proposed more. The lowest form at the site was taken, which needn't be the lowest in the cell. Where hops were searched, it then settled, step by step, into any lower minimum that it reaches with its electrons kept, either over less than 0.2 eV or, if that minimum is no hop away, by a way no higher than its lowest hop. Values are for the settled form unless they say otherwise. Only forms with the H on metal were searched, and a hydroxyl beside trapped electrons may lie lower. Further electrons count as the defect's if a metal within 4.2 Å of the H has a good share of them, so their trap may be a new bond beside it. Some starts at −1 moved metals or an O by 1 to 3 Å to make room for one, and how fast such a form arises is unknown. The learned potential followed up only the first round of those starts, and only where that gave a new or lower form. A hop moves an O or H by over 1.5 Å to another site, or changes what an H is bonded to. It keeps any trapped electrons at every minimum and saddle on its way, and in r²SCAN has a barrier back of at least 0.15 eV. Its barrier is r²SCAN's highest saddle over the start, with no zero-point energy or correction for images. Where it has several, those within 0.1 eV of that one were tested too, and some lower ones, as where its prefactor is large. Its rate adds the waiting time over any of them that lengthens the wait by a quarter or more in some method. An untested one may still be the slowest. A rate is along that one way, and counts no time in any minimum but the start. A hop's end may fall further. A single hop may be undone, so these aren't the activation energies of diffusion. Climbing-image nudged elastic bands (NEBs) ran towards the likeliest neighbouring minima. A saddle was sought at each hump, and any that converged was relaxed down both sides, until saddles, or NEBs with no hump, joined the two ends, or a few rounds had run. The lowest hops found are given, with each sort of end in turn. Rates are from harmonic transition-state theory with quantum modes and no thermal expansion, times Skodje and Truhlar's tunnelling factor for a parabolic barrier. A prefactor is one saddle's rate divided by exp(−barrier/kT), so it includes the zero-point energy, which the barrier leaves out. Every method's rate has r²SCAN's prefactor, in which any other mode within 15 cm⁻¹ of zero counts as 15. The modes are the whole cell's, at the lower cutoff. Structures and charges are r²SCAN's. In, Ga and Zn count as bonded to O within 2.65, 2.35 and 2.5 Å, and to H within 2.45, 2.2 and 2.25. A bond to O is broken or made if it passes that by 0.15 Å on both sides. Coordinates are in Å from the O, the vacant site, the H or the middle of two H.", "film's_making": "The film is modelled by 8 cubic, periodic and stoichiometric cells of 168 atoms, with no surface and no hydrogen of their own. A learned potential cooled each from a melt, at 3 K/ps from 1,900 to 700 K, at no pressure. r²SCAN relaxed the cells to zero pressure, though a cube keeps a shear stress of about 1 GPa, and aged them: it put a vacancy (neutral, and +2) or a proton at each O, or a hydride beside each metal atom, relaxed, undid that and relaxed again, and kept any form that was over 0.04 eV lower with no O–O or metal–metal bond. A wider search can still find lower ones. A sputtered or ALD film isn't made so, and its structure may differ.", "known_errors": "At 34 sites r²SCAN's search was repeated with twice the effort and another seed. Of their 50 lowest barriers, 37 stayed within 0.05 eV. The rest moved by a median of 24%, and three several-fold, mostly as the defect began in another form. At the full cutoff and with opposite finite differences, 12 hops' r²SCAN prefactors moved by 0.08 of a decade (root mean square; 20%), but the harmonic approximation itself wasn't tested. Converged again in cells eight times as large, in r²SCAN at the lower cutoff, 61 barriers moved by 0.10 eV (root mean square; 12% of their mean), and most where the defect rearranges the film widely. Nine more had saddles whose filled level lay over r²SCAN's conduction edge or within 0.3 eV of it, and at least four of those ionised. Even with their electrons kept at the defect, the nine fell by 25% on average (17% in HSE06 at those structures), and two by over 75%. At the same structures, 31 r²SCAN barriers differed in VASP by 0.05 eV (root mean square; 6%). Against the RPA at the same structures, 36 barriers of defects with H were on average 12% lower in r²SCAN, and 7 to 8% in HSE06 and DD-PBE0, while HISS's scattered by 12%. For 24 of bare vacancies, the root mean square difference was 5% in HSE06 and DD-PBE0, 10% in r²SCAN and 14% in HISS.", "lab_check": "We found no measured barrier or rate that is known to be this defect's, so these values are unchecked. Models of films' anneals and transistors' drift that were built on like calculations have missed their tests against measurements.", "cell": {"atoms": "In24 Ga24 Zn24 O96", "side_Å": 12.9, "film's_density_g/cm³": 5.88}, "site": "cell 7, site 114 (In3Zn), an O that was chosen at random, apart from its cell's others", "charges": [{"charge": "+1", "start": {"vacant_O_site_in_the_perfect_film": {"its_metals_(and_how_many_O_each_has)": "Zn at 1.98 Å (4 O), In at 2.15 Å (7 O), In at 2.17 Å (6 O), In at 2.19 Å (5 O)", "Bader_charge_e": -1.29, "electron's_potential_energy_over_the_mean_at_O_eV": 0.35}, "hydrogen_is": "H on metal", "hydrogen": [{"nearest_O_Å": 2.567, "its_metals": "In at 1.95 Å (5 O), In at 2.02 Å (6 O)", "Bader_charge_e": -0.5}]}, "search": "36 relaxations at neighbouring places, 15 NEBs and 20 saddles", "ionising": "It can give electrons to the conduction band, as it becomes a hydroxyl. In r²SCAN the lowest such way found has its top 1.70 eV over the start. That is only an upper bound, and has no rate, since the band lies well over its true edge at this k-point. That way is lower than any hop that was found at this charge, so in r²SCAN it would probably ionise first.", "hops": [{"hop": "H moves among the metals", "saddles_on_the_way": 1, "H_moves_Å": [3.85], "film's_change": {"furthest_move": "O by 0.91 Å", "move_over_0.5_Å": "1 O", "bonds_broken": "1 Zn–O"}, "saddle": {"its_unstable_mode_moves_most": "H", "hydrogen": [{"nearest_O_Å": 2.297, "its_metals": "Zn at 1.74 Å (4 O), In at 1.84 Å (4 O), Zn at 1.98 Å (4 O)", "Bader_charge_e": -0.42}], "atoms_within_3.5_Å_of_the_moving_H_xyz": "H 0.00 0.00 0.00; Zn -0.87 -1.27 -0.81; In 1.63 0.84 -0.11; Zn -1.11 1.07 1.25; O 0.77 1.40 1.65; O -2.35 -0.23 0.15; O 0.78 -2.22 -0.25; O 0.68 1.69 -1.76; O -0.77 -0.78 -2.70; Ga -0.76 2.89 -1.49; Ga 1.69 -2.63 1.30; O -2.29 1.82 -1.83; O -1.33 3.15 0.49", "imaginary_wavenumber_cm⁻¹": 118}, "end": {"hydrogen_is": "H on metal", "hydrogen": [{"nearest_O_Å": 2.389, "its_metals": "Zn at 1.61 Å (3 O), Zn at 1.81 Å (4 O), In at 2.34 Å (5 O)", "Bader_charge_e": -0.44}]}, "end_over_the_start_eV": {"r²SCAN": 1.31, "HSE06": 1.34, "DD-PBE0": 1.36, "HISS": 1.42, "HSE06, relaxed": 1.35}, "barrier_eV": {"r²SCAN": 1.76, "HSE06": 1.8, "DD-PBE0": 1.82, "HISS": 1.91, "HSE06, relaxed": 1.78}, "barrier's_range_across_methods": {"eV": 0.15, "percent_of_their_mean": 8}, "zero-point_change_eV": 0.01, "rates": {"100 °C": {"prefactor_THz": 2.0, "log10_of_the_rate_per_second": {"r²SCAN": -11.5, "HSE06": -11.9, "DD-PBE0": -12.3, "HISS": -13.5, "HSE06, relaxed": -11.8}, "range_in_decades": 2.1, "H's_rate_over_D's": 0.9}, "250 °C": {"prefactor_THz": 2.5, "log10_of_the_rate_per_second": {"r²SCAN": -4.6, "HSE06": -4.9, "DD-PBE0": -5.1, "HISS": -6.0, "HSE06, relaxed": -4.8}, "range_in_decades": 1.5, "H's_rate_over_D's": 0.9}, "400 °C": {"prefactor_THz": 2.8, "log10_of_the_rate_per_second": {"r²SCAN": -0.7, "HSE06": -1.0, "DD-PBE0": -1.2, "HISS": -1.9, "HSE06, relaxed": -0.9}, "range_in_decades": 1.1, "H's_rate_over_D's": 1.0}}}, {"hop": "from H on metal to a hydroxyl", "saddles_on_the_way": 1, "H_moves_Å": [3.35], "film's_change": {"furthest_move": "Zn by 1.39 Å", "move_over_0.5_Å": "1 Zn", "bonds_broken": "1 In–O and 1 Zn–O"}, "saddle": {"its_unstable_mode_moves_most": "H", "hydrogen": [{"nearest_O_Å": 1.358, "next_O_Å": 2.87, "between_those_O_Å": 3.86, "nearest_O's_metals": "Ga at 1.86 Å (5 O), Ga at 1.89 Å (5 O), In at 2.28 Å (5 O)", "its_metals": "Zn at 1.65 Å (3 O), In at 2.08 Å (5 O)", "Bader_charge_e": 0.0}], "atoms_within_3.5_Å_of_the_moving_H_xyz": "H 0.00 0.00 0.00; O 1.17 -0.69 0.09; Zn -1.62 0.19 -0.23; In 1.19 1.13 -1.28; Ga 1.65 -0.43 1.89; Ga 1.41 -2.25 -0.89; O -2.06 0.29 1.97; O 1.30 -0.63 -2.48; O -2.26 -1.52 -0.94; O 0.24 -1.48 2.56; O 0.69 1.21 2.65; In -1.16 2.27 1.95; O 2.85 0.92 1.33; O -0.11 2.27 -2.50; O 1.84 2.87 -0.24", "imaginary_wavenumber_cm⁻¹": 1093}, "end": {"hydrogen_is": "a hydroxyl", "hydrogen": [{"nearest_O_Å": 0.994, "next_O_Å": 1.81, "between_those_O_Å": 2.77, "nearest_O's_metals": "Ga at 1.93 Å (5 O), Ga at 2.00 Å (5 O), Zn at 2.21 Å (4 O)", "Bader_charge_e": 0.61}], "trapped_electrons": {"of_the_highest_filled_level": "Zn with 4 O has 22% (and gains 0.57 e), In with 5 O has 13% (and gains 0.43 e), In with 5 O has 4% (and gains 0.12 e)", "closest_of_those_metals": "Zn–In at 2.75 Å, against 3.12 in the perfect film"}}, "end_over_the_start_eV": {"r²SCAN": 1.15, "HSE06": 1.12, "DD-PBE0": 1.18, "HISS": 1.41, "HSE06, relaxed": 1.11}, "barrier_eV": {"r²SCAN": 2.11, "HSE06": 2.15, "DD-PBE0": 2.17, "HISS": 2.21, "HSE06, relaxed": 2.15}, "barrier's_range_across_methods": {"eV": 0.1, "percent_of_their_mean": 5}, "zero-point_change_eV": 0.0, "rates": {"100 °C": {"prefactor_THz": 38.0, "log10_of_the_rate_per_second": {"r²SCAN": -14.9, "HSE06": -15.4, "DD-PBE0": -15.8, "HISS": -16.3, "HSE06, relaxed": -15.4}, "range_in_decades": 1.4, "H's_rate_over_D's": 2.4}, "250 °C": {"prefactor_THz": 27.0, "log10_of_the_rate_per_second": {"r²SCAN": -6.9, "HSE06": -7.2, "DD-PBE0": -7.5, "HISS": -7.9, "HSE06, relaxed": -7.3}, "range_in_decades": 1.0, "H's_rate_over_D's": 1.8}, "400 °C": {"prefactor_THz": 24.0, "log10_of_the_rate_per_second": {"r²SCAN": -2.4, "HSE06": -2.7, "DD-PBE0": -2.9, "HISS": -3.2, "HSE06, relaxed": -2.7}, "range_in_decades": 0.8, "H's_rate_over_D's": 1.6}}}, {"hop": "from H on metal to a hydroxyl", "saddles_on_the_way": 1, "H_moves_Å": [3.5], "film's_change": {"furthest_move": "Zn by 1.27 Å", "move_over_0.5_Å": "1 Zn and 1 O", "bonds_broken": "1 In–O and 1 Zn–O"}, "saddle": {"its_unstable_mode_moves_most": "H", "hydrogen": [{"nearest_O_Å": 1.347, "next_O_Å": 2.78, "between_those_O_Å": 3.06, "nearest_O's_metals": "Ga at 1.88 Å (4 O), Zn at 1.98 Å (4 O), In at 2.28 Å (5 O)", "its_metals": "Zn at 1.67 Å (2 O), In at 2.09 Å (5 O)", "Bader_charge_e": -0.01}], "atoms_within_3.5_Å_of_the_moving_H_xyz": "H 0.00 0.00 0.00; O -0.70 -0.09 1.15; Zn 0.35 -0.66 -1.49; In 0.31 1.92 0.78; Zn -2.37 -0.06 0.07; Ga 0.20 -1.24 2.32; O 2.19 0.86 1.49; O 2.29 -1.13 -1.14; O -2.25 0.41 -1.77; O 1.70 -1.88 1.47; O -0.87 2.80 -0.70; Ga 2.95 -0.78 0.63; O -0.65 -1.93 -2.43", "imaginary_wavenumber_cm⁻¹": 1196}, "end": {"hydrogen_is": "a hydroxyl", "hydrogen": [{"nearest_O_Å": 0.99, "next_O_Å": 1.97, "between_those_O_Å": 2.9, "nearest_O's_metals": "Ga at 1.94 Å (4 O), Zn at 2.08 Å (4 O), Zn at 2.32 Å (3 O)", "Bader_charge_e": 0.59}], "trapped_electrons": {"of_the_highest_filled_level": "Zn with 3 O has 20% (and gains 0.50 e), In with 4 O has 17% (and gains 0.54 e)", "closest_of_those_metals": "Zn–In at 2.74 Å, against 3.14 in the perfect film"}}, "end_over_the_start_eV": {"r²SCAN": 1.48, "HSE06": 1.4, "DD-PBE0": 1.44, "HISS": 1.62, "HSE06, relaxed": 1.37}, "barrier_eV": {"r²SCAN": 2.17, "HSE06": 2.3, "DD-PBE0": 2.37, "HISS": 2.61, "HSE06, relaxed": 2.27}, "barrier's_range_across_methods": {"eV": 0.44, "percent_of_their_mean": 19}, "zero-point_change_eV": -0.06, "rates": {"100 °C": {"prefactor_THz": 650.0, "log10_of_the_rate_per_second": {"r²SCAN": -14.4, "HSE06": -16.3, "DD-PBE0": -17.2, "HISS": -20.4, "HSE06, relaxed": -15.8}, "range_in_decades": 6.0, "H's_rate_over_D's": 2.9}, "250 °C": {"prefactor_THz": 290.0, "log10_of_the_rate_per_second": {"r²SCAN": -6.4, "HSE06": -7.7, "DD-PBE0": -8.4, "HISS": -10.7, "HSE06, relaxed": -7.4}, "range_in_decades": 4.3, "H's_rate_over_D's": 1.9}, "400 °C": {"prefactor_THz": 210.0, "log10_of_the_rate_per_second": {"r²SCAN": -1.9, "HSE06": -2.9, "DD-PBE0": -3.4, "HISS": -5.2, "HSE06, relaxed": -2.7}, "range_in_decades": 3.3, "H's_rate_over_D's": 1.6}}}]}], "note_on_the_runs": "A run of rough relaxations has up to four, with the time of all and the steps of the longest.", "run_times": ["rough r²SCAN relaxations of a search, in our DFT code, 9 runs (168 atoms): 308 to 925 s each on 8 vCPUs (AMD EPYC, Intel Xeon).", "rough r²SCAN bands, with their saddles and descents, in our DFT code, 15 runs (168 atoms): 140 to 2,084 s each on 8 vCPUs (AMD EPYC).", "r²SCAN saddle search and single point, in our DFT code, 4 runs (168 atoms): 232 to 328 s each on 8 vCPUs (AMD EPYC).", "single points in HSE06, DD-PBE0, HISS, with the search for lower states, in our DFT code, 5 runs (168 atoms): 40 to 102 s each on one H200.", "HSE06 saddle search and single point, in our DFT code, 3 runs (168 atoms): 36 to 48 s each on one H200.", "r²SCAN relaxation and single point, in our DFT code, 3 runs (168 atoms): 180 to 236 s each on 8 vCPUs (AMD EPYC).", "single points in HSE06, DD-PBE0, HISS, with the search for lower states, in our DFT code (168 atoms): 42 s on one H100.", "HSE06 relaxation and single point, in our DFT code, 3 runs (168 atoms): 22 to 29 s each on one H200.", "the whole cell's rough r²SCAN force constants, by finite differences, in our DFT code, 4 runs (168 atoms): 163 to 184 s each on one H200."]}